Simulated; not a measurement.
{"material": "P3₂21 SiO₂(01-11) on Pn-3m Ag₂O(110)", "family": "junctions of semiconductors and insulators", "design": {"substrate": "Ag2O", "film": "SiO2", "fit": 1}, "method": "One abrupt interface between two stoichiometric slabs in vacuum, at 0 K, with the film strained to the substrate. Indices are on the axes of each space group's standard setting. Each crystal was relaxed beforehand in r²SCAN+rVV10 in VASP. The learned potential PET-MAD ranked its faces and endings, and with D3 chose the arrangement, and but for magnetic metals and some other magnets set the film's thinning and inner displacements and each slab's far face, which DFT holds as they are. r²SCAN+rVV10 in our DFT code (PAW, 480 eV, dipole correction) relaxed up to 6 Å on each side of the interface, and the same atoms of each slab alone, for up to three pairs of endings. The values are those of the pair with the highest work of separation less the cost of its two cuts, which is the potential's less what the bare slabs gain in DFT. That pair's bare film is then compared, by its shape, with a table, made once beforehand, of the substrates that this library's calculations relaxed for the same cut of its face. Here the most like of them lies clearly above the lowest in a cell that tiles this one, of those with no more paired anions. So the film is also started from that lowest slab, strained to fit, and relaxed and run in the same way as the search's. It ends 0.50 J/m² lower, so the work of separation, the film's bare levels and the dipole are that film's. The field that carries the film's band edges to the interface in the joined cell is still fitted with the search's own film. Band edges are those of the unstrained bulk crystals in HSE06, plus any spin–orbit shift, lined up by the atoms' potentials in each slab's middle, and followed to the interface along any field there. The spin–orbit shifts of Ag₂O are HSE06's own, on that build. They're how far the whole zone's edges move, against the mean potential, when the coupling is turned on.", "check_against_measurements": {"summary": "The valence offsets were compared with published measurements on 103 pairs, whatever face was measured, and the conduction offsets on 40, many of them derived from measured gaps. They were 0.91 and 0.93 eV off (root mean square). Half of the valence offsets were within 0.38 eV, but 19 missed by over 1 eV, and the worst by 3.9 eV. Sorted afterwards, those with a face that is said to be made neutral by a partly filled plane, or with a warning of a field, did no better than predicting no change, and those with a gap of over 6 eV were about 1.2 eV off. The work and the dipole are unchecked. About a fifth of the library was added after this comparison: most of its magnets, ordered alloys and semimetals, every crystal of over 24 atoms, and those with Pr, Nd or a noble gas.", "properties": {"valence offset": {"bar": "missed, with a mean error in a change of 0.92 eV, against a bar of 0.35 and 1.76 for predicting no change", "least_change_taken_as_resolved": "0.95 eV"}, "conduction offset": {"bar": "missed, with a mean error in a change of 0.70 eV, against a bar of 0.35 and 1.42 for predicting no change", "least_change_taken_as_resolved": "0.95 eV"}}}, "warnings": ["Nothing tests how far the two crystals would react in time, or whether this interface could be grown. Other faces, endings or oxygen contents can give very different values."], "caution": "Some of these results are doubtful; see the notes after them.", "substrate": {"formula": "Ag2O", "space_group": "Pn-3m", "lattice_lengths_A": [4.729, 4.729, 4.729], "face": "(110)", "cells_in_the_ending": 1, "outer_planes_before_relaxing": "Ag, Ag₂O₂ at 1.7 Å (the cut goes through a plane of Ag₂, and leaves it partly filled, with Ag)", "on_the_relaxed_bare_face": "each element's outermost atom lies at a depth of 0.0 Å for Ag and 0.5 Å for O", "hse06_gap_eV": 1.01, "r2scan_rvv10_gap_without_spin_orbit_coupling_eV": 0.24, "spin_orbit_coupling_included": true, "bare_ionisation_energy_eV": null, "bare_electron_affinity_eV": null}, "film": {"formula": "SiO2", "space_group": "P3_221", "lattice_lengths_A": [4.874, 4.874, 5.383], "face": "(01-11)", "cells_in_the_ending": 1, "outer_planes_before_relaxing": "O, SiO at 0.9 Å, SiO₂ at 1.3 Å, SiO at 1.7 Å", "on_the_relaxed_bare_face": "each element's outermost atom lies at a depth of 0.0 Å for O and 0.9 Å for Si", "note": "The lattice lengths are the unstrained crystal's, and the bare levels the strained film's.", "hse06_gap_eV": 7.86, "r2scan_rvv10_gap_without_spin_orbit_coupling_eV": 6.59, "spin_orbit_coupling_included": false, "bare_ionisation_energy_eV": 9.3, "bare_electron_affinity_eV": 1.44}, "fit": "2 cells of SiO₂(01-11) on 2 of Ag₂O(110), with [2-1-10] along [001], in 63.2 Å² and 192 atoms; the film is strained by −2.2% and −3.0% in the plane and +1.1% along its normal", "values": {"valence_offset_eV": -2.8, "conduction_offset_eV": 4.05, "work_of_separation_J_per_m2": null, "shortest_distance_across_A": 1.61, "interface_dipole_eV": null, "alignment": "straddling (type I), with the lower conduction edge in Ag₂O and the higher valence edge in Ag₂O"}, "standard_errors": {"valence_offset_eV": 0.06, "conduction_offset_eV": 0.06, "interface_dipole_eV": null}, "definitions": {"valence_offset_eV": "The film's valence edge less the substrate's.", "conduction_offset_eV": "The film's conduction edge less the substrate's.", "work_of_separation_J_per_m2": "The energy to part the interface into two relaxed slabs, with the film still strained.", "shortest_distance_across_A": "The shortest distance between an atom of the substrate and one of the film.", "interface_dipole_eV": "How far joining raises the film's levels against the substrate's, from where a common vacuum level puts them.", "standard_errors": "Rough allowances for tied endings, a field in a slab, charge in r²SCAN's bands or a semimetal's gap on the k-mesh. They aren't statistical, and leave out the method's own error."}, "search": ["Ag₂O ends, before relaxing and in one cell of its face, in Ag, Ag₂O₂ at 1.7 Å (the cut goes through a plane of Ag₂, and leaves it partly filled, with Ag)", "SiO₂ ends, before relaxing and in one cell of its face, in O, SiO at 0.9 Å, SiO₂ at 1.3 Å, SiO at 1.7 Å", "SiO₂ is chiral, and the search may have laid it in either hand"], "other_endings": [], "bonding": "shortest distance across 1.61 Å (Si–O, the film's atom first); contacts within 1.17 times their covalent radii and 0.7 Å of both atoms' shortest: Si–O 3.2 per nm² at 1.61–1.63 Å, O–Ag 7.9 per nm² at 2.08–2.37 Å, Si–Ag 1.6 per nm² at 2.91 Å", "structure": {"cell_A": [[4.729, 0.0, 0.0], [0.0, 13.374, 0.0], [0.0, 0.0, 56.0]], "symbols": "Ag Ag Ag O O Ag Ag Ag Ag O O Ag Ag Ag Ag O O Ag Ag Ag Ag O O Ag Ag Ag Ag O O Ag Ag Ag Ag O O Ag Ag Ag Ag O O Ag Ag Ag Ag O O Ag Ag Ag Ag O O Ag Ag Ag Ag O O Ag Ag Ag Ag O O Ag Ag Ag Ag O O Ag Ag Ag Ag O O Ag Ag Ag Ag O O Ag O Si O O Si O O Si O O Si O O Si O O Si O O Si O O Si O O Si O O Si O O Si O O Si O O Si O O Si O O Si O O Si O O Si O O Si O O Si O O Si O O Si O O Si O O Si O O Si O O Si O O Si O O Si O O Si O O Si O O Si O O Si O O Si O O Si O O Si O O Si O O Si O", "substrate_atoms": 84, "positions_from_the_learned_potential_A": [[2.15, 0.01, 7.19], [3.85, 1.83, 8.13], [3.86, 4.88, 8.12], [0.09, 0.02, 7.86], [2.53, 3.36, 7.94], [1.35, 3.36, 9.6], [1.01, 0.01, 9.77], [3.59, 5.02, 11.31], [3.59, 1.69, 11.3], [0.09, 3.36, 11.25], [2.38, 0.01, 11.33], [1.18, 0.0, 12.99], [1.18, 3.34, 12.99], [3.55, 1.67, 14.66], [3.55, 5.02, 14.66], [0.0, 0.0, 14.66], [2.36, 3.34, 14.66], [1.18, 3.34, 16.33], [1.18, 0.0, 16.33], [3.55, 5.02, 18.0], [3.55, 1.67, 18.0], [0.0, 3.34, 18.0], [2.36, 0.0, 18.0], [1.18, 0.0, 19.67], [1.18, 3.34, 19.67], [3.55, 1.67, 21.34], [3.55, 5.02, 21.34], [0.0, 0.0, 21.34], [2.36, 3.34, 21.34], [1.18, 3.34, 23.02], [1.18, 0.0, 23.02], [3.66, 5.03, 24.55], [3.73, 1.7, 24.52], [0.2, 3.38, 24.82], [2.64, 13.3, 24.46], [1.16, 0.05, 25.9], [0.52, 3.64, 26.88], [2.89, 2.18, 27.21], [2.83, 5.08, 27.34], [4.23, 0.35, 27.09], [0.03, 4.33, 28.8], [0.86, 6.64, 28.58], [2.15, 6.7, 7.19], [3.85, 8.52, 8.13], [3.86, 11.57, 8.12], [0.09, 6.7, 7.86], [2.53, 10.05, 7.94], [1.35, 10.05, 9.6], [1.01, 6.69, 9.77], [3.59, 11.71, 11.31], [3.59, 8.37, 11.3], [0.09, 10.04, 11.25], [2.38, 6.7, 11.33], [1.18, 6.69, 12.99], [1.18, 10.03, 12.99], [3.55, 8.36, 14.66], [3.55, 11.7, 14.66], [0.0, 6.69, 14.66], [2.36, 10.03, 14.66], [1.18, 10.03, 16.33], [1.18, 6.69, 16.33], [3.55, 11.7, 18.0], [3.55, 8.36, 18.0], [0.0, 10.03, 18.0], [2.36, 6.69, 18.0], [1.18, 6.69, 19.67], [1.18, 10.03, 19.67], [3.55, 8.36, 21.34], [3.55, 11.7, 21.34], [0.0, 6.69, 21.34], [2.36, 10.03, 21.34], [1.18, 10.03, 23.02], [1.18, 6.69, 23.02], [3.85, 11.63, 24.66], [3.69, 8.49, 24.62], [0.36, 10.0, 24.97], [2.51, 6.76, 24.54], [0.92, 6.88, 25.9], [0.57, 9.91, 27.21], [2.94, 8.59, 28.0], [3.23, 12.06, 27.71], [3.93, 6.95, 27.08], [2.25, 10.57, 28.8], [0.81, 1.02, 28.58], [4.43, 1.82, 48.81], [4.66, 6.54, 47.37], [1.61, 3.68, 48.02], [3.75, 5.3, 47.73], [0.62, 2.38, 47.73], [1.44, 6.19, 47.18], [1.79, 1.28, 47.14], [2.3, 4.8, 47.15], [4.66, 2.76, 46.27], [2.42, 4.47, 45.58], [0.05, 2.37, 44.73], [4.2, 6.15, 44.68], [3.91, 1.03, 44.38], [3.29, 4.84, 44.28], [1.54, 2.06, 44.23], [4.26, 3.63, 43.86], [2.41, 0.76, 43.86], [2.34, 5.11, 43.01], [2.33, 0.5, 42.27], [2.4, 4.86, 41.42], [4.19, 2.01, 41.27], [1.54, 3.56, 41.03], [3.25, 0.74, 40.97], [3.9, 4.61, 40.9], [1.83, 6.16, 40.67], [0.04, 3.3, 40.51], [2.34, 0.97, 39.66], [4.7, 3.05, 38.92], [2.4, 0.72, 38.06], [1.83, 4.55, 37.91], [3.9, 6.1, 37.67], [0.88, 3.28, 37.61], [3.9, 0.47, 37.54], [1.83, 2.02, 37.31], [2.4, 5.84, 37.15], [4.7, 3.51, 36.3], [2.33, 5.59, 35.56], [0.05, 3.27, 34.7], [1.81, 0.43, 34.49], [3.92, 1.96, 34.29], [3.27, 5.84, 34.28], [1.56, 3.03, 34.2], [4.19, 4.57, 33.95], [2.41, 1.73, 33.77], [2.32, 6.1, 32.99], [2.34, 1.52, 32.17], [2.44, 5.84, 31.42], [4.26, 2.95, 31.09], [1.59, 4.54, 30.98], [3.2, 1.76, 30.82], [3.95, 5.59, 30.93], [4.13, 0.42, 30.59], [0.09, 4.3, 30.42], [2.35, 2.06, 29.51], [2.06, 8.5, 48.81], [2.3, 13.22, 47.37], [3.98, 10.36, 48.02], [1.38, 11.99, 47.73], [2.99, 9.06, 47.73], [3.8, 12.88, 47.18], [4.16, 7.97, 47.14], [4.66, 11.48, 47.15], [2.3, 9.45, 46.27], [0.05, 11.16, 45.58], [2.41, 9.05, 44.73], [1.84, 12.84, 44.68], [1.55, 7.72, 44.38], [0.93, 11.53, 44.28], [3.91, 8.74, 44.23], [1.89, 10.32, 43.86], [0.05, 7.45, 43.86], [4.7, 11.8, 43.01], [4.7, 7.19, 42.27], [0.04, 11.55, 41.42], [1.83, 8.69, 41.27], [3.9, 10.24, 41.03], [0.88, 7.42, 40.97], [1.54, 11.29, 40.9], [4.2, 12.85, 40.67], [2.4, 9.98, 40.51], [4.7, 7.66, 39.66], [2.33, 9.74, 38.92], [0.04, 7.41, 38.06], [4.19, 11.24, 37.91], [1.54, 12.79, 37.67], [3.25, 9.97, 37.61], [1.54, 7.15, 37.54], [4.2, 8.7, 37.31], [0.04, 12.53, 37.15], [2.34, 10.2, 36.3], [4.7, 12.28, 35.56], [2.42, 9.96, 34.7], [4.22, 7.11, 34.58], [1.57, 8.65, 34.29], [0.88, 12.51, 34.24], [3.94, 9.71, 34.22], [1.84, 11.26, 33.96], [0.06, 8.4, 33.81], [4.68, 12.7, 32.92], [4.66, 8.14, 32.22], [4.71, 12.49, 31.33], [1.79, 9.68, 31.28], [3.84, 11.21, 30.89], [0.81, 8.44, 30.89], [1.47, 12.25, 30.73], [1.85, 7.15, 30.66], [2.33, 10.9, 30.4], [0.04, 8.64, 29.52]], "relaxed_positions_A": [[2.15, 0.01, 7.19], [3.85, 1.83, 8.13], [3.86, 4.88, 8.12], [0.09, 0.02, 7.86], [2.53, 3.36, 7.94], [1.35, 3.36, 9.6], [1.01, 0.01, 9.77], [3.59, 5.02, 11.31], [3.59, 1.69, 11.3], [0.09, 3.36, 11.25], [2.38, 0.01, 11.33], [1.18, 0.0, 12.99], [1.18, 3.34, 12.99], [3.55, 1.67, 14.66], [3.55, 5.02, 14.66], [0.0, 0.0, 14.66], [2.36, 3.34, 14.66], [1.18, 3.34, 16.33], [1.18, 0.0, 16.33], [3.55, 5.02, 18.0], [3.55, 1.67, 18.0], [0.0, 3.34, 18.0], [2.36, 0.0, 18.0], [1.18, 0.0, 19.67], [1.18, 3.34, 19.67], [3.55, 1.67, 21.34], [3.55, 5.02, 21.34], [0.0, 0.0, 21.34], [2.36, 3.34, 21.34], [1.18, 3.34, 23.02], [1.18, 0.0, 23.02], [3.65, 4.96, 24.61], [3.74, 1.68, 24.6], [0.23, 3.34, 24.84], [2.68, 13.28, 24.42], [1.24, 0.05, 25.91], [0.57, 3.65, 26.89], [2.95, 2.19, 27.27], [2.88, 5.1, 27.46], [4.27, 0.34, 27.08], [0.02, 4.32, 28.81], [0.9, 6.72, 28.56], [2.15, 6.7, 7.19], [3.85, 8.52, 8.13], [3.86, 11.57, 8.12], [0.09, 6.7, 7.86], [2.53, 10.05, 7.94], [1.35, 10.05, 9.6], [1.01, 6.69, 9.77], [3.59, 11.71, 11.31], [3.59, 8.37, 11.3], [0.09, 10.04, 11.25], [2.38, 6.7, 11.33], [1.18, 6.69, 12.99], [1.18, 10.03, 12.99], [3.55, 8.36, 14.66], [3.55, 11.7, 14.66], [0.0, 6.69, 14.66], [2.36, 10.03, 14.66], [1.18, 10.03, 16.33], [1.18, 6.69, 16.33], [3.55, 11.7, 18.0], [3.55, 8.36, 18.0], [0.0, 10.03, 18.0], [2.36, 6.69, 18.0], [1.18, 6.69, 19.67], [1.18, 10.03, 19.67], [3.55, 8.36, 21.34], [3.55, 11.7, 21.34], [0.0, 6.69, 21.34], [2.36, 10.03, 21.34], [1.18, 10.03, 23.02], [1.18, 6.69, 23.02], [3.86, 11.6, 24.69], [3.71, 8.47, 24.68], [0.39, 9.99, 24.99], [2.58, 6.73, 24.48], [1.04, 6.81, 25.88], [0.69, 10.03, 27.17], [3.03, 8.61, 27.94], [3.27, 12.04, 27.71], [4.05, 6.93, 27.02], [2.24, 10.58, 28.8], [0.83, 1.04, 28.56], [4.42, 1.84, 48.81], [4.65, 6.56, 47.37], [1.6, 3.7, 48.01], [3.73, 5.32, 47.72], [0.61, 2.4, 47.72], [1.42, 6.21, 47.18], [1.78, 1.3, 47.14], [2.28, 4.82, 47.14], [4.65, 2.78, 46.26], [2.41, 4.49, 45.57], [0.03, 2.39, 44.72], [4.19, 6.17, 44.68], [3.9, 1.05, 44.38], [3.28, 4.86, 44.27], [1.53, 2.08, 44.22], [4.25, 3.65, 43.86], [2.4, 0.78, 43.86], [2.32, 5.13, 43.01], [2.32, 0.52, 42.27], [2.39, 4.88, 41.41], [4.18, 2.03, 41.26], [1.53, 3.58, 41.02], [3.23, 0.76, 40.96], [3.89, 4.63, 40.89], [1.82, 6.18, 40.66], [0.03, 3.32, 40.51], [2.32, 0.99, 39.65], [4.68, 3.07, 38.91], [2.39, 0.74, 38.05], [1.81, 4.57, 37.9], [3.89, 6.12, 37.67], [0.87, 3.3, 37.6], [3.89, 0.49, 37.53], [1.82, 2.04, 37.3], [2.39, 5.86, 37.15], [4.69, 3.53, 36.29], [2.32, 5.61, 35.55], [0.04, 3.29, 34.69], [1.8, 0.44, 34.51], [3.91, 1.97, 34.29], [3.26, 5.86, 34.27], [1.55, 3.05, 34.2], [4.19, 4.59, 33.95], [2.4, 1.74, 33.77], [2.32, 6.13, 32.99], [2.32, 1.52, 32.17], [2.42, 5.87, 31.41], [4.25, 2.97, 31.12], [1.56, 4.57, 30.99], [3.19, 1.78, 30.82], [3.93, 5.61, 30.91], [4.11, 0.44, 30.58], [0.07, 4.31, 30.42], [2.33, 2.1, 29.53], [2.05, 8.52, 48.81], [2.28, 13.24, 47.37], [3.96, 10.38, 48.01], [1.37, 12.01, 47.72], [2.97, 9.08, 47.72], [3.79, 12.9, 47.18], [4.15, 7.99, 47.14], [4.65, 11.5, 47.14], [2.28, 9.47, 46.26], [0.04, 11.18, 45.57], [2.4, 9.07, 44.72], [1.82, 12.86, 44.68], [1.53, 7.74, 44.38], [0.91, 11.55, 44.27], [3.9, 8.76, 44.22], [1.88, 10.34, 43.86], [0.04, 7.47, 43.86], [4.69, 11.82, 43.01], [4.68, 7.21, 42.27], [0.03, 11.57, 41.41], [1.81, 8.71, 41.26], [3.89, 10.26, 41.02], [0.87, 7.44, 40.96], [1.53, 11.31, 40.89], [4.18, 12.87, 40.66], [2.39, 10.0, 40.51], [4.69, 7.68, 39.65], [2.32, 9.76, 38.91], [0.03, 7.43, 38.05], [4.18, 11.26, 37.9], [1.53, 12.81, 37.67], [3.23, 9.99, 37.6], [1.53, 7.17, 37.53], [4.18, 8.72, 37.3], [0.03, 12.55, 37.15], [2.32, 10.22, 36.29], [4.68, 12.3, 35.55], [2.42, 9.98, 34.7], [4.21, 7.12, 34.6], [1.57, 8.66, 34.3], [0.87, 12.53, 34.23], [3.94, 9.73, 34.22], [1.84, 11.28, 33.95], [0.05, 8.41, 33.82], [4.68, 12.73, 32.92], [4.66, 8.14, 32.23], [4.7, 12.51, 31.32], [1.77, 9.69, 31.29], [3.82, 11.23, 30.89], [0.79, 8.46, 30.89], [1.45, 12.26, 30.72], [1.83, 7.17, 30.64], [2.31, 10.91, 30.39], [-0.01, 8.67, 29.55]], "largest_force_eV_per_A": 0.031}, "notes_on_the_results": {"warnings": ["Ag₂O's bare levels, and so the dipole, are those of its partly filled plane, and may be far from a real surface's. So may the line-up, where the crystals hardly bond.", "The slab of SiO₂ carries a field, by which its levels are put 0.40 eV higher at the interface than in its middle. The values are less sure for that.", "Alone, the slab of SiO₂ has states deep in its gap, as a face that isn't fully reconstructed does. Its bare levels, the dipole and the work may therefore be far from a real surface's, and so may the line-up where the crystals hardly bond.", "The joined cell has rearranged, moving an atom of O in Ag₂O by 2.7 Å, and another search could end elsewhere.", "The crystals have begun to react or mix, and the values include that. These atoms have lost at least half of their shortest bonds to their own crystal, and are bonded to the other: 1 Ag of Ag₂O (from O to O).", "Alone, the slab of Ag₂O has rearranged, moving an atom of Ag by 1.9 Å. Its bare levels are that slab's, and the work is measured against it.", "Alone, the slab of SiO₂ has rearranged, moving an atom of O by 1.9 Å. Its bare levels are that slab's, and the work is measured against it.", "The joined cell is the search's own, and wasn't started again from the lower bare film, so it may not be the lowest. A lower one would have a higher work, and could have another line-up and dipole.", "The comparison with measurements had each search's own bare slabs and joined cell, so it doesn't test a work that is found this way.", "The comparison with measurements had no search of the whole zone, and took every spin–orbit shift from r²SCAN, so it doesn't test how the edges of Ag₂O are found here."], "why_null": "Values of bare_ionisation_energy_eV, bare_electron_affinity_eV, work_of_separation_J_per_m2 and interface_dipole_eV that aren't known to be sound are left out."}, "run_times": ["structure search with the learned potential PET-MAD and D3 (192 atoms): 499 s on 16 vCPUs (AMD EPYC).", "r²SCAN+rVV10 potentials and edges of a bulk crystal in our DFT code, 2 runs (6 to 9 atoms): 4 to 8 s each on 16 vCPUs (AMD EPYC).", "HSE06 band edges of a bulk crystal in our DFT code, 2 runs (6 to 9 atoms): 6 to 16 s each on 16 vCPUs (AMD EPYC).", "r²SCAN+rVV10 relaxation of a slab in our DFT code, 3 runs (84 to 192 atoms): 121 to 1,105 s each on 16 vCPUs (Intel Xeon).", "r²SCAN+rVV10 single point of a slab in our DFT code, 3 runs (84 to 192 atoms): 45 to 650 s each on 16 vCPUs (AMD EPYC, Intel Xeon).", "r²SCAN+rVV10 relaxation of the film that starts from the table's slab in our DFT code (108 atoms): 133 s on 16 vCPUs (Intel Xeon).", "r²SCAN+rVV10 single point of the film that starts from the table's slab in our DFT code (108 atoms): 54 s on 16 vCPUs (Intel Xeon).", "HSE06 band edges of Ag₂O, at listed points and over the zone, in our DFT code (6 atoms): 10 s on 16 vCPUs (AMD EPYC).", "HSE06 band edges of Ag₂O over the zone, without and with spin–orbit coupling, each started from r²SCAN, in our DFT code (6 atoms): 138 s on 16 vCPUs (Intel Xeon).", "HSE06 band edges of SiO₂, at listed points and over the zone, in our DFT code (9 atoms): 8 s on 16 vCPUs (AMD EPYC)."]}